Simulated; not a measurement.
{"formula": "CaLa3VO8", "space_group": "Cmcm", "property": "infrared spectrum", "method": {"name": "r²SCAN, from the harmonic vibrations at Γ and the Born charges", "program": "dft", "known_error": "In our tests of r²SCAN on 200 measured infrared and Raman lines of 41 crystals, half of the frequencies were within 1.6% and nine in ten within 7%, soft ones worst, but no intensity was compared with a measurement."}, "notes": ["By symmetry, the optical modes are 12Ag + 11B1g + 6B2g + 10B3g, seen in Raman spectra alone; 10B1u + 12B2u + 9B3u, seen in infrared spectra alone; and 5Au, seen in neither.", "Only a few kinds of bond are examined in naming a mode's motion, so it may also stretch others.", "The lines are at their harmonic, transverse frequencies, and a negative one is imaginary. Stability away from Γ wasn't calculated. Intensities are areas, averaged over directions and for a mole of the formula as it's written. A relative one has the largest as 100, and is null where symmetry forbids the line. Brackets give the direction of the field that is absorbed. Only the main shares of the kinetic energy are given.", "The remaining notes are on the crystal's structure and ground state.", "In our tests on thirteen oxides of pentavalent V, the gap in r²SCAN was from 13% narrower than the measured one to 30% wider, and more often wider."], "caution": "Some of these results are doubtful; see the notes after them.", "values": {"infrared_active_lines": 31, "strongest_line_cm-1": null, "as_calculated_for_the_unstable_structure": {"strongest_line_cm-1": 295, "its_intensity_km_per_mol": 1671, "total_intensity_km_per_mol": 11054, "highest_polar_longitudinal_frequency_cm-1": 883, "lines": [{"frequency_cm-1": -84, "symmetry": "B1g", "relative_intensity": null, "raman_active": true, "kinetic_energy": "O 85%", "motion": "turns VO₄ groups"}, {"frequency_cm-1": -64, "symmetry": "B3u (∥ a)", "relative_intensity": 0, "raman_active": false, "kinetic_energy": "O 98%", "motion": "turns VO₄ groups"}, {"frequency_cm-1": 86, "symmetry": "B1g", "relative_intensity": null, "raman_active": true, "kinetic_energy": "La 41%, Ca 35%, O 24%"}, {"frequency_cm-1": 88, "symmetry": "B3g", "relative_intensity": null, "raman_active": true, "kinetic_energy": "La 62%"}, {"frequency_cm-1": 90, "symmetry": "B1u (∥ c)", "relative_intensity": 0, "raman_active": false, "kinetic_energy": "La 93%"}, {"frequency_cm-1": 91, "symmetry": "B3u (∥ a)", "relative_intensity": 14, "raman_active": false, "kinetic_energy": "O 60%, V 23%", "motion": "shifts VO₄ groups"}, {"frequency_cm-1": 91, "symmetry": "Ag", "relative_intensity": null, "raman_active": true, "kinetic_energy": "La 71%"}, {"frequency_cm-1": 97, "symmetry": "B2u (∥ b)", "relative_intensity": 10, "raman_active": false, "kinetic_energy": "La 43%, O 33%, V 19%"}, {"frequency_cm-1": 110, "symmetry": "B1u (∥ c)", "relative_intensity": 3, "raman_active": false, "kinetic_energy": "La 60%"}, {"frequency_cm-1": 113, "symmetry": "B3g", "relative_intensity": null, "raman_active": true, "kinetic_energy": "La 45%, Ca 26%, O 18%"}, {"frequency_cm-1": 116, "symmetry": "B2g", "relative_intensity": null, "raman_active": true, "kinetic_energy": "La 96%"}, {"frequency_cm-1": 119, "symmetry": "Au", "relative_intensity": null, "raman_active": false, "kinetic_energy": "La 88%"}, {"frequency_cm-1": 129, "symmetry": "B1g", "relative_intensity": null, "raman_active": true, "kinetic_energy": "La 69%, O 15%"}, {"frequency_cm-1": 132, "symmetry": "Ag", "relative_intensity": null, "raman_active": true, "kinetic_energy": "O 45%, V 38%, La 17%", "motion": "shifts VO₄ groups"}, {"frequency_cm-1": 136, "symmetry": "B3g", "relative_intensity": null, "raman_active": true, "kinetic_energy": "La 78%"}, {"frequency_cm-1": 142, "symmetry": "B1u (∥ c)", "relative_intensity": 1, "raman_active": false, "kinetic_energy": "La 62%"}, {"frequency_cm-1": 146, "symmetry": "B2u (∥ b)", "relative_intensity": 12, "raman_active": false, "kinetic_energy": "La 70%, O 16%"}, {"frequency_cm-1": 149, "symmetry": "B3u (∥ a)", "relative_intensity": 1, "raman_active": false, "kinetic_energy": "Ca 66%, La 21%"}, {"frequency_cm-1": 152, "symmetry": "Au", "relative_intensity": null, "raman_active": false, "kinetic_energy": "O 96%", "motion": "turns VO₄ groups"}, {"frequency_cm-1": 160, "symmetry": "B1g", "relative_intensity": null, "raman_active": true, "kinetic_energy": "O 46%, La 28%, V 26%", "motion": "shifts VO₄ groups"}, {"frequency_cm-1": 165, "symmetry": "Ag", "relative_intensity": null, "raman_active": true, "kinetic_energy": "La 80%"}, {"frequency_cm-1": 180, "symmetry": "B1u (∥ c)", "relative_intensity": 16, "raman_active": false, "kinetic_energy": "Ca 58%, O 23%, V 18%"}, {"frequency_cm-1": 182, "symmetry": "B2u (∥ b)", "relative_intensity": 3, "raman_active": false, "kinetic_energy": "La 78%"}, {"frequency_cm-1": 184, "symmetry": "Ag", "relative_intensity": null, "raman_active": true, "kinetic_energy": "La 87%"}, {"frequency_cm-1": 187, "symmetry": "B1g", "relative_intensity": null, "raman_active": true, "kinetic_energy": "La 45%, Ca 34%"}, {"frequency_cm-1": 188, "symmetry": "B3g", "relative_intensity": null, "raman_active": true, "kinetic_energy": "La 34%, Ca 27%, O 23%"}, {"frequency_cm-1": 200, "symmetry": "B2g", "relative_intensity": null, "raman_active": true, "kinetic_energy": "O 98%", "motion": "turns VO₄ groups"}, {"frequency_cm-1": 216, "symmetry": "B3g", "relative_intensity": null, "raman_active": true, "kinetic_energy": "La 50%, Ca 28%, O 19%"}, {"frequency_cm-1": 218, "symmetry": "B3u (∥ a)", "relative_intensity": 2, "raman_active": false, "kinetic_energy": "La 82%"}, {"frequency_cm-1": 220, "symmetry": "B1u (∥ c)", "relative_intensity": 2, "raman_active": false, "kinetic_energy": "O 93%", "motion": "turns VO₄ groups"}, {"frequency_cm-1": 230, "symmetry": "B3g", "relative_intensity": null, "raman_active": true, "kinetic_energy": "O 74%, La 24%", "motion": "turns VO₄ groups"}, {"frequency_cm-1": 237, "symmetry": "B2u (∥ b)", "relative_intensity": 0, "raman_active": false, "kinetic_energy": "Ca 53%, La 31%, O 16%"}, {"frequency_cm-1": 256, "symmetry": "B2g", "relative_intensity": null, "raman_active": true, "kinetic_energy": "O 99%", "motion": "stretches La–O"}, {"frequency_cm-1": 258, "symmetry": "B1g", "relative_intensity": null, "raman_active": true, "kinetic_energy": "O 96%", "motion": "stretches La–O"}, {"frequency_cm-1": 259, "symmetry": "Ag", "relative_intensity": null, "raman_active": true, "kinetic_energy": "Ca 55%, La 38%"}, {"frequency_cm-1": 265, "symmetry": "B3u (∥ a)", "relative_intensity": 41, "raman_active": false, "kinetic_energy": "O 86%", "motion": "stretches La–O"}, {"frequency_cm-1": 277, "symmetry": "B1g", "relative_intensity": null, "raman_active": true, "kinetic_energy": "O 95%", "motion": "stretches La–O"}, {"frequency_cm-1": 278, "symmetry": "B1u (∥ c)", "relative_intensity": 3, "raman_active": false, "kinetic_energy": "O 94%", "motion": "stretches La–O"}, {"frequency_cm-1": 284, "symmetry": "Au", "relative_intensity": null, "raman_active": false, "kinetic_energy": "O 92%", "motion": "stretches La–O"}, {"frequency_cm-1": 291, "symmetry": "B2g", "relative_intensity": null, "raman_active": true, "kinetic_energy": "O 100%", "motion": "stretches La–O"}, {"frequency_cm-1": 295, "symmetry": "B1u (∥ c)", "relative_intensity": 100, "raman_active": false, "kinetic_energy": "O 90%", "motion": "stretches La–O"}, {"frequency_cm-1": 303, "symmetry": "B3u (∥ a)", "relative_intensity": 85, "raman_active": false, "kinetic_energy": "O 92%", "motion": "stretches La–O"}, {"frequency_cm-1": 316, "symmetry": "B2u (∥ b)", "relative_intensity": 23, "raman_active": false, "kinetic_energy": "O 78%, Ca 21%"}, {"frequency_cm-1": 317, "symmetry": "Ag", "relative_intensity": null, "raman_active": true, "kinetic_energy": "O 87%", "motion": "bends VO₄ groups"}, {"frequency_cm-1": 328, "symmetry": "B2u (∥ b)", "relative_intensity": 11, "raman_active": false, "kinetic_energy": "O 79%, V 20%", "motion": "bends VO₄ groups"}, {"frequency_cm-1": 330, "symmetry": "Au", "relative_intensity": null, "raman_active": false, "kinetic_energy": "O 100%", "motion": "stretches La–O"}, {"frequency_cm-1": 333, "symmetry": "B1g", "relative_intensity": null, "raman_active": true, "kinetic_energy": "O 95%", "motion": "stretches La–O"}, {"frequency_cm-1": 353, "symmetry": "Ag", "relative_intensity": null, "raman_active": true, "kinetic_energy": "O 89%", "motion": "bends VO₄ groups"}, {"frequency_cm-1": 355, "symmetry": "Au", "relative_intensity": null, "raman_active": false, "kinetic_energy": "O 100%", "motion": "bends VO₄ groups"}, {"frequency_cm-1": 359, "symmetry": "B3u (∥ a)", "relative_intensity": 3, "raman_active": false, "kinetic_energy": "O 70%, V 25%", "motion": "bends VO₄ groups"}, {"frequency_cm-1": 367, "symmetry": "B2u (∥ b)", "relative_intensity": 21, "raman_active": false, "kinetic_energy": "O 93%", "motion": "stretches La–O"}, {"frequency_cm-1": 373, "symmetry": "B2g", "relative_intensity": null, "raman_active": true, "kinetic_energy": "O 100%", "motion": "bends VO₄ groups"}, {"frequency_cm-1": 374, "symmetry": "B3g", "relative_intensity": null, "raman_active": true, "kinetic_energy": "O 89%", "motion": "stretches La–O"}, {"frequency_cm-1": 383, "symmetry": "B1u (∥ c)", "relative_intensity": 4, "raman_active": false, "kinetic_energy": "O 89%", "motion": "bends VO₄ groups"}, {"frequency_cm-1": 385, "symmetry": "B3u (∥ a)", "relative_intensity": 30, "raman_active": false, "kinetic_energy": "O 91%"}, {"frequency_cm-1": 390, "symmetry": "B1g", "relative_intensity": null, "raman_active": true, "kinetic_energy": "O 75%, V 16%", "motion": "bends VO₄ groups"}, {"frequency_cm-1": 392, "symmetry": "B2g", "relative_intensity": null, "raman_active": true, "kinetic_energy": "O 100%", "motion": "stretches La–O"}, {"frequency_cm-1": 400, "symmetry": "Ag", "relative_intensity": null, "raman_active": true, "kinetic_energy": "O 95%", "motion": "stretches La–O"}, {"frequency_cm-1": 408, "symmetry": "B3g", "relative_intensity": null, "raman_active": true, "kinetic_energy": "O 95%", "motion": "stretches La–O"}, {"frequency_cm-1": 414, "symmetry": "B1g", "relative_intensity": null, "raman_active": true, "kinetic_energy": "O 97%", "motion": "stretches La–O"}, {"frequency_cm-1": 437, "symmetry": "B2u (∥ b)", "relative_intensity": 58, "raman_active": false, "kinetic_energy": "O 95%", "motion": "stretches La–O"}, {"frequency_cm-1": 474, "symmetry": "B3g", "relative_intensity": null, "raman_active": true, "kinetic_energy": "O 96%", "motion": "stretches La–O"}, {"frequency_cm-1": 493, "symmetry": "Ag", "relative_intensity": null, "raman_active": true, "kinetic_energy": "O 89%"}, {"frequency_cm-1": 499, "symmetry": "B2u (∥ b)", "relative_intensity": 0, "raman_active": false, "kinetic_energy": "O 96%", "motion": "stretches La–O"}, {"frequency_cm-1": 515, "symmetry": "B1u (∥ c)", "relative_intensity": 0, "raman_active": false, "kinetic_energy": "O 97%", "motion": "stretches La–O"}, {"frequency_cm-1": 529, "symmetry": "B2u (∥ b)", "relative_intensity": 3, "raman_active": false, "kinetic_energy": "O 93%", "motion": "stretches La–O"}, {"frequency_cm-1": 539, "symmetry": "Ag", "relative_intensity": null, "raman_active": true, "kinetic_energy": "O 99%", "motion": "stretches La–O"}, {"frequency_cm-1": 751, "symmetry": "B1g", "relative_intensity": null, "raman_active": true, "kinetic_energy": "O 62%, V 38%", "motion": "stretches V–O antisymmetrically"}, {"frequency_cm-1": 752, "symmetry": "B3u (∥ a)", "relative_intensity": 82, "raman_active": false, "kinetic_energy": "O 62%, V 38%", "motion": "stretches V–O antisymmetrically"}, {"frequency_cm-1": 795, "symmetry": "B1u (∥ c)", "relative_intensity": 74, "raman_active": false, "kinetic_energy": "O 63%, V 37%", "motion": "stretches V–O antisymmetrically"}, {"frequency_cm-1": 808, "symmetry": "Ag", "relative_intensity": null, "raman_active": true, "kinetic_energy": "O 70%, V 30%", "motion": "stretches V–O antisymmetrically"}, {"frequency_cm-1": 815, "symmetry": "B2u (∥ b)", "relative_intensity": 38, "raman_active": false, "kinetic_energy": "O 79%, V 20%", "motion": "stretches V–O"}, {"frequency_cm-1": 844, "symmetry": "B3g", "relative_intensity": null, "raman_active": true, "kinetic_energy": "O 64%, V 35%", "motion": "stretches V–O antisymmetrically"}, {"frequency_cm-1": 845, "symmetry": "Ag", "relative_intensity": null, "raman_active": true, "kinetic_energy": "O 97%", "motion": "stretches V–O symmetrically"}, {"frequency_cm-1": 856, "symmetry": "B2u (∥ b)", "relative_intensity": 18, "raman_active": false, "kinetic_energy": "O 90%", "motion": "stretches V–O"}]}}, "structure": {"cell": {"a": 5.937, "b": 18.088, "c": 7.614}, "sites": [["Ca", "4c", 0, 0.2139, 0.25], ["La", "4c", 0, 0.0158, 0.25], ["La", "8f", 0, 0.3954, 0.5136], ["V", "4c", 0, 0.8028, 0.25], ["O", "8e", 0.2573, 0, 0], ["O", "8f", 0, 0.2485, 0.5626], ["O", "8g", 0.2439, 0.8554, 0.25], ["O", "8g", 0.2453, 0.1221, 0.25]], "relaxed_in": "r²SCAN", "starting_structure": "a guess, made by putting other elements into another crystal's structure, and relaxing or resizing it with learned potentials"}, "ground_state": {"method": "r²SCAN", "program": "dft", "energy_above_hull_meV_per_atom": 0, "magnetic_order": "none"}, "notes_on_the_results": {"notes": ["The second strongest line, at 303 cm⁻¹, is 85% as strong as the strongest, so a small error could make them change places. No line or strength counts as a value, since the structure is unstable.", "The Born charges, as means over directions and each element's atoms, are 2.56 for Ca, 4.03 for La, 3.60 for V and −2.28 for O. A line's dipole needn't follow from the mean Born charges, since their principal values run from −3.82 to −0.87 for O.", "An imaginary frequency means that in r²SCAN the crystal would distort along that vibration. Moving the atoms along the vibration at 84i cm⁻¹ would lower the space group to P2_1/m."]}, "run_times": {"this_property": ["r²SCAN DFPT Γ-point phonons, permittivity and Born charges with their ground state (26 atoms, 48 k-points, further k-points of its own for the field's response): 49 s on 16 vCPUs (AMD EPYC)."]}}